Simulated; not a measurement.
{"series": "Reactions of SiH2I2 in the gas: exchange at Si–H", "what_changes": "the other molecule", "about": "These values are gathered from the members' own records, and the series may have further members that aren't given here. A pair of members is compared in the methods that have both. The methods disagree on it if two put it in opposite orders, each by more than any stated margin, and it's otherwise too close to tell if one is within that margin. Signs are counted likewise. A percentage is null where the mean size is within the margin. Agreement between methods doesn't show that they're right.", "quantities": [{"quantity": "the reaction's enthalpy at 298 K, in kJ/mol", "methods_and_checks": ["Single points in def2-TZVPD in PySCF, on ωB97X-D3(BJ) structures (or in a few cases ωB97X-V's) that the learned potential OrbMol-v2 proposed, with harmonic thermal terms. Each is one reaction of free molecules in the gas, which was listed by rule, and the pair may react faster in another way. Against measurements on small molecules, ωB97M-V missed three of our five marks. Its reaction enthalpies are off by 7 kJ/mol on average (8%) in 27 cases with no transition metal, which passed, and by 20 (24%) in 14 with one, which missed. Its 16 rates of abstraction are off threefold on average, which passed. Its 12 other rates are off twentyfold, and their changes between like cases by 106%, which missed. The worst are its only two of transition metals: Ti(NMe2)4 with NH3 is ten million times too slow, for no known reason, and Fe(CO)4 with H2, which changes spin, 20,000 times too fast. Its 20 activation energies are off by 7 kJ/mol (42%), which missed. In that order CCSD(T), which lacks that Ti case, is off by 6%, 16%, elevenfold, eightfold and 21%. Four more cases have no calculated rate. Nearly all the rates are of silanes and germanes, and none is of Mo, W, Ru, Rh or Ir, nor of an exchange between centres, a silylation, an addition to an oxo or a transfer of O."], "members": [{"member": "SiH2I2 + (CH3)2NNH2 → SiHI2NHN(CH3)2 + H2", "ωB97M-V": -63.2, "PW6B95-D3(BJ)": -61.5, "PBE0-D3(BJ)": -59.1, "r²SCAN-D4": -65.1}, {"member": "SiH2I2 + (CH3)3CNH2 → SiHI2NHC(CH3)3 + H2", "ωB97M-V": -61.9, "PW6B95-D3(BJ)": -62.3, "PBE0-D3(BJ)": -58.3, "r²SCAN-D4": -62.3}, {"member": "SiH2I2 + Al(C2H5)3 → SiHI2CH2CH3 + AlH(C2H5)2", "ωB97M-V": -24.7, "PW6B95-D3(BJ)": -23.5, "PBE0-D3(BJ)": -24.6, "r²SCAN-D4": -21.5}, {"member": "SiH2I2 + Al(CH3)2Cl → SiHClI2 + AlH(CH3)2", "ωB97M-V": 83.8, "PW6B95-D3(BJ)": 83.8, "PBE0-D3(BJ)": 83.9, "r²SCAN-D4": 86.6}, {"member": "SiH2I2 + Al(CH3)3 → SiHI2CH3 + AlH(CH3)2", "ωB97M-V": -13.2, "PW6B95-D3(BJ)": -11.7, "PBE0-D3(BJ)": -13.0, "r²SCAN-D4": -11.0}, {"member": "SiH2I2 + Al(N(CH3)2)3 → SiHI2N(CH3)2 + AlH(N(CH3)2)2", "note": "Its own record has doubts.", "ωB97M-V": 2.4, "PW6B95-D3(BJ)": 4.7, "PBE0-D3(BJ)": 1.7, "r²SCAN-D4": 6.0}, {"member": "SiH2I2 + AlCl3 → SiHClI2 + AlHCl2", "ωB97M-V": 55.7, "PW6B95-D3(BJ)": 55.8, "PBE0-D3(BJ)": 56.0, "r²SCAN-D4": 59.7}, {"member": "SiH2I2 + AlI3 → SiHI3 + AlHI2", "ωB97M-V": 62.8, "PW6B95-D3(BJ)": 62.8, "PBE0-D3(BJ)": 62.4, "r²SCAN-D4": 64.5}, {"member": "SiH2I2 + BBr3 → SiHBrI2 + BHBr2", "ωB97M-V": -22.4, "PW6B95-D3(BJ)": -23.2, "PBE0-D3(BJ)": -21.0, "r²SCAN-D4": -19.7}, {"member": "SiH2I2 + BCl3 → SiHClI2 + BHCl2", "ωB97M-V": -15.1, "PW6B95-D3(BJ)": -15.5, "PBE0-D3(BJ)": -12.8, "r²SCAN-D4": -12.4}, {"member": "SiH2I2 + CH3C(O)OH → SiHI2OC(CH3)(O) + H2", "ωB97M-V": -74.5, "PW6B95-D3(BJ)": -73.3, "PBE0-D3(BJ)": -64.9, "r²SCAN-D4": -76.9}, {"member": "SiH2I2 + CH3CH(CH3)OH → SiHI2OCH(CH3)2 + H2", "ωB97M-V": -105.4, "PW6B95-D3(BJ)": -104.7, "PBE0-D3(BJ)": -97.3, "r²SCAN-D4": -108.0}, {"member": "SiH2I2 + CH3CH2OH → SiHI2OCH2CH3 + H2", "ωB97M-V": -103.9, "PW6B95-D3(BJ)": -102.8, "PBE0-D3(BJ)": -95.9, "r²SCAN-D4": -107.8}, {"member": "SiH2I2 + CH3OH → SiHI2OCH3 + H2", "ωB97M-V": -102.3, "PW6B95-D3(BJ)": -101.0, "PBE0-D3(BJ)": -94.0, "r²SCAN-D4": -106.3}, {"member": "SiH2I2 + CH3SH → SiHI2SCH3 + H2", "ωB97M-V": -54.1, "PW6B95-D3(BJ)": -58.9, "PBE0-D3(BJ)": -58.8, "r²SCAN-D4": -60.6}, {"member": "SiH2I2 + Ga(CH3)3 → SiHI2CH3 + GaH(CH3)2", "ωB97M-V": -25.4, "PW6B95-D3(BJ)": -23.4, "PBE0-D3(BJ)": -25.1, "r²SCAN-D4": -24.3}, {"member": "SiH2I2 + H2O2 → SiHI2OOH + H2", "ωB97M-V": -79.6, "PW6B95-D3(BJ)": -77.9, "PBE0-D3(BJ)": -70.5, "r²SCAN-D4": -87.2}, {"member": "SiH2I2 + HBr → SiHBrI2 + H2", "ωB97M-V": -71.6, "PW6B95-D3(BJ)": -75.4, "PBE0-D3(BJ)": -72.9, "r²SCAN-D4": -76.7}, {"member": "SiH2I2 + HCOOH → SiHI2OCHO + H2", "ωB97M-V": -71.1, "PW6B95-D3(BJ)": -69.9, "PBE0-D3(BJ)": -61.4, "r²SCAN-D4": -73.4}, {"member": "SiH2I2 + HCl → SiHClI2 + H2", "ωB97M-V": -76.4, "PW6B95-D3(BJ)": -78.6, "PBE0-D3(BJ)": -75.2, "r²SCAN-D4": -81.5}, {"member": "SiH2I2 + HI → SiHI3 + H2", "ωB97M-V": -60.3, "PW6B95-D3(BJ)": -67.3, "PBE0-D3(BJ)": -66.0, "r²SCAN-D4": -66.7}, {"member": "SiH2I2 + HN(CH3)2 → SiHI2N(CH3)2 + H2", "ωB97M-V": -64.2, "PW6B95-D3(BJ)": -62.6, "PBE0-D3(BJ)": -60.3, "r²SCAN-D4": -65.8}, {"member": "SiH2I2 + In(CH3)3 → SiHI2CH3 + InH(CH3)2", "note": "Its own record has doubts.", "ωB97M-V": -38.5, "PW6B95-D3(BJ)": -35.7, "PBE0-D3(BJ)": -38.4, "r²SCAN-D4": -38.1}, {"member": "SiH2I2 + N2H4 → SiHI2NHNH2 + H2", "ωB97M-V": -60.4, "PW6B95-D3(BJ)": -59.5, "PBE0-D3(BJ)": -57.0, "r²SCAN-D4": -64.3}, {"member": "SiH2I2 + PH3 → PH2SiHI2 + H2", "ωB97M-V": -11.5, "PW6B95-D3(BJ)": -16.8, "PBE0-D3(BJ)": -20.3, "r²SCAN-D4": -19.5}, {"member": "SiH2I2 + Si(CH3)3(N(CH3)2) → SiHI2N(CH3)2 + SiH(CH3)3", "ωB97M-V": -15.6, "PW6B95-D3(BJ)": -18.1, "PBE0-D3(BJ)": -17.8, "r²SCAN-D4": -16.7}, {"member": "SiH2I2 + Si2Cl6 → SiHI2SiCl3 + SiHCl3", "ωB97M-V": -9.7, "PW6B95-D3(BJ)": -11.8, "PBE0-D3(BJ)": -10.5, "r²SCAN-D4": -8.7}, {"member": "SiH2I2 + Si2H6 → SiH3SiHI2 + SiH4", "ωB97M-V": -9.0, "PW6B95-D3(BJ)": -10.3, "PBE0-D3(BJ)": -9.4, "r²SCAN-D4": -7.9}, {"member": "SiH2I2 + SiCl(CH3)3 → SiHClI2 + SiH(CH3)3", "ωB97M-V": 27.2, "PW6B95-D3(BJ)": 24.8, "PBE0-D3(BJ)": 26.4, "r²SCAN-D4": 26.6}, {"member": "SiH2I2 + SiCl4 → SiHClI2 + SiHCl3", "ωB97M-V": -0.6, "PW6B95-D3(BJ)": -2.3, "PBE0-D3(BJ)": -1.4, "r²SCAN-D4": -0.6}, {"member": "SiH2I2 + SiF4 → SiHFI2 + SiHF3", "ωB97M-V": 10.5, "PW6B95-D3(BJ)": 11.4, "PBE0-D3(BJ)": 13.4, "r²SCAN-D4": 13.2}, {"member": "SiH2I2 + SiH2Cl2 → SiHCl2SiHI2 + H2", "ωB97M-V": 11.0, "PW6B95-D3(BJ)": 0.8, "PBE0-D3(BJ)": -3.9, "r²SCAN-D4": 0.3}, {"member": "SiH2I2 + SiH2Cl2 → SiHClI2 + SiH3Cl", "ωB97M-V": 5.9, "PW6B95-D3(BJ)": 5.1, "PBE0-D3(BJ)": 5.7, "r²SCAN-D4": 6.2}, {"member": "SiH2I2 + SiH2I2 → SiHI3 + SiH3I", "ωB97M-V": 1.1, "PW6B95-D3(BJ)": -0.1, "PBE0-D3(BJ)": 0.8, "r²SCAN-D4": 1.7}, {"member": "SiH2I2 + SiH3N(CH3)2 → SiHI2N(CH3)2 + SiH4", "note": "Its own record has doubts.", "ωB97M-V": -29.2, "PW6B95-D3(BJ)": -28.7, "PBE0-D3(BJ)": -29.2, "r²SCAN-D4": -29.2}, {"member": "SiH2I2 + SiH4 → SiH3SiHI2 + H2", "ωB97M-V": 9.3, "PW6B95-D3(BJ)": 0.6, "PBE0-D3(BJ)": -4.6, "r²SCAN-D4": -1.4}, {"member": "SiH2I2 + SiHCl3 → SiHI2SiCl3 + H2", "ωB97M-V": 9.5, "PW6B95-D3(BJ)": -1.0, "PBE0-D3(BJ)": -5.3, "r²SCAN-D4": -0.3}, {"member": "SiH2I2 + SnCl4 → SiHClI2 + SnHCl3", "ωB97M-V": -21.1, "PW6B95-D3(BJ)": -19.3, "PBE0-D3(BJ)": -19.9, "r²SCAN-D4": -18.8}, {"member": "SiH2I2 + TiCl4 → SiHClI2 + TiHCl3", "note": "Its own record has doubts.", "ωB97M-V": 71.6, "PW6B95-D3(BJ)": 84.6, "PBE0-D3(BJ)": 86.1, "r²SCAN-D4": 97.0}, {"member": "SiH2I2 + Zn(C2H5)2 → SiHI2CH2CH3 + ZnH(C2H5)", "ωB97M-V": -46.2, "PW6B95-D3(BJ)": -42.0, "PBE0-D3(BJ)": -44.1, "r²SCAN-D4": -41.3}], "agreement": {"margin": 4.0, "all methods": {"on_each_member's_sign": {"agree": 34, "disagree": 2, "too_close_to_tell": 4}, "on_each_pair's_order": {"agree": 701, "disagree": 10, "too_close_to_tell": 69}}, "PW6B95-D3(BJ) against ωB97M-V": {"on_each_member's_sign": {"agree": 34, "disagree": 0, "too_close_to_tell": 6}, "on_each_pair's_order": {"agree": 711, "disagree": 3, "too_close_to_tell": 66}, "mean_difference": -0.61, "mean_absolute_difference_as_percent_of_the_mean_size": 6.4, "mean_absolute_difference_in_changes_between_members_as_percent_of_their_mean_size": 7.7}, "PBE0-D3(BJ) against ωB97M-V": {"on_each_member's_sign": {"agree": 34, "disagree": 2, "too_close_to_tell": 4}, "on_each_pair's_order": {"agree": 704, "disagree": 8, "too_close_to_tell": 68}, "mean_difference": 0.595, "mean_absolute_difference_as_percent_of_the_mean_size": 9.8, "mean_absolute_difference_in_changes_between_members_as_percent_of_their_mean_size": 12.3}, "r²SCAN-D4 against ωB97M-V": {"on_each_member's_sign": {"agree": 34, "disagree": 0, "too_close_to_tell": 6}, "on_each_pair's_order": {"agree": 713, "disagree": 5, "too_close_to_tell": 62}, "mean_difference": -0.797, "mean_absolute_difference_as_percent_of_the_mean_size": 9.4, "mean_absolute_difference_in_changes_between_members_as_percent_of_their_mean_size": 11.0}}}, {"quantity": "the enthalpy of the fastest path's highest saddle over the free reactants at 298 K, in kJ/mol", "methods_and_checks": ["Single points in def2-TZVPD in PySCF, on ωB97X-D3(BJ) structures (or in a few cases ωB97X-V's) that the learned potential OrbMol-v2 proposed, with harmonic thermal terms. Each is one reaction of free molecules in the gas, which was listed by rule, and the pair may react faster in another way. Against measurements on small molecules, ωB97M-V missed three of our five marks. Its reaction enthalpies are off by 7 kJ/mol on average (8%) in 27 cases with no transition metal, which passed, and by 20 (24%) in 14 with one, which missed. Its 16 rates of abstraction are off threefold on average, which passed. Its 12 other rates are off twentyfold, and their changes between like cases by 106%, which missed. The worst are its only two of transition metals: Ti(NMe2)4 with NH3 is ten million times too slow, for no known reason, and Fe(CO)4 with H2, which changes spin, 20,000 times too fast. Its 20 activation energies are off by 7 kJ/mol (42%), which missed. In that order CCSD(T), which lacks that Ti case, is off by 6%, 16%, elevenfold, eightfold and 21%. Four more cases have no calculated rate. Nearly all the rates are of silanes and germanes, and none is of Mo, W, Ru, Rh or Ir, nor of an exchange between centres, a silylation, an addition to an oxo or a transfer of O."], "members": [{"member": "SiH2I2 + (CH3)2NNH2 → SiHI2NHN(CH3)2 + H2", "ωB97M-V": 135.6, "PW6B95-D3(BJ)": 133.3, "PBE0-D3(BJ)": 121.2, "r²SCAN-D4": 120.6}, {"member": "SiH2I2 + (CH3)3CNH2 → SiHI2NHC(CH3)3 + H2", "ωB97M-V": 131.6, "PW6B95-D3(BJ)": 126.4, "PBE0-D3(BJ)": 115.9, "r²SCAN-D4": 118.3}, {"member": "SiH2I2 + Al(C2H5)3 → SiHI2CH2CH3 + AlH(C2H5)2", "ωB97M-V": 53.1, "PW6B95-D3(BJ)": 37.5, "PBE0-D3(BJ)": 34.9, "r²SCAN-D4": 42.7}, {"member": "SiH2I2 + Al(CH3)2Cl → SiHClI2 + AlH(CH3)2", "ωB97M-V": 76.9, "PW6B95-D3(BJ)": 63.9, "PBE0-D3(BJ)": 61.3, "r²SCAN-D4": 66.5}, {"member": "SiH2I2 + Al(CH3)3 → SiHI2CH3 + AlH(CH3)2", "ωB97M-V": 63.7, "PW6B95-D3(BJ)": 51.6, "PBE0-D3(BJ)": 45.8, "r²SCAN-D4": 50.4}, {"member": "SiH2I2 + Al(N(CH3)2)3 → SiHI2N(CH3)2 + AlH(N(CH3)2)2", "note": "Its own record has doubts.", "ωB97M-V": -8.3, "PW6B95-D3(BJ)": -13.3, "PBE0-D3(BJ)": -15.8, "r²SCAN-D4": -8.2}, {"member": "SiH2I2 + AlCl3 → SiHClI2 + AlHCl2", "ωB97M-V": 63.5, "PW6B95-D3(BJ)": 51.0, "PBE0-D3(BJ)": 48.2, "r²SCAN-D4": 56.8}, {"member": "SiH2I2 + AlI3 → SiHI3 + AlHI2", "ωB97M-V": 70.5, "PW6B95-D3(BJ)": 52.0, "PBE0-D3(BJ)": 49.6, "r²SCAN-D4": 63.7}, {"member": "SiH2I2 + BBr3 → SiHBrI2 + BHBr2", "ωB97M-V": 77.8, "PW6B95-D3(BJ)": 65.7, "PBE0-D3(BJ)": 58.4, "r²SCAN-D4": 69.5}, {"member": "SiH2I2 + BCl3 → SiHClI2 + BHCl2", "ωB97M-V": 92.6, "PW6B95-D3(BJ)": 82.2, "PBE0-D3(BJ)": 74.8, "r²SCAN-D4": 82.2}, {"member": "SiH2I2 + CH3C(O)OH → SiHI2OC(CH3)(O) + H2", "ωB97M-V": 75.5, "PW6B95-D3(BJ)": 70.5, "PBE0-D3(BJ)": 59.3, "r²SCAN-D4": 50.0}, {"member": "SiH2I2 + CH3CH(CH3)OH → SiHI2OCH(CH3)2 + H2", "ωB97M-V": 104.6, "PW6B95-D3(BJ)": 102.6, "PBE0-D3(BJ)": 96.2, "r²SCAN-D4": 93.0}, {"member": "SiH2I2 + CH3CH2OH → SiHI2OCH2CH3 + H2", "ωB97M-V": 106.6, "PW6B95-D3(BJ)": 104.6, "PBE0-D3(BJ)": 98.5, "r²SCAN-D4": 94.7}, {"member": "SiH2I2 + CH3OH → SiHI2OCH3 + H2", "ωB97M-V": 111.7, "PW6B95-D3(BJ)": 111.7, "PBE0-D3(BJ)": 104.6, "r²SCAN-D4": 99.4}, {"member": "SiH2I2 + CH3SH → SiHI2SCH3 + H2", "ωB97M-V": 171.0, "PW6B95-D3(BJ)": 156.7, "PBE0-D3(BJ)": 142.4, "r²SCAN-D4": 143.3}, {"member": "SiH2I2 + Ga(CH3)3 → SiHI2CH3 + GaH(CH3)2", "ωB97M-V": 83.5, "PW6B95-D3(BJ)": 74.1, "PBE0-D3(BJ)": 66.7, "r²SCAN-D4": 68.4}, {"member": "SiH2I2 + H2O2 → SiHI2OOH + H2", "ωB97M-V": 132.8, "PW6B95-D3(BJ)": 129.4, "PBE0-D3(BJ)": 120.9, "r²SCAN-D4": 110.0}, {"member": "SiH2I2 + HBr → SiHBrI2 + H2", "ωB97M-V": 154.8, "PW6B95-D3(BJ)": 141.4, "PBE0-D3(BJ)": 131.7, "r²SCAN-D4": 130.5}, {"member": "SiH2I2 + HCOOH → SiHI2OCHO + H2", "ωB97M-V": 90.3, "PW6B95-D3(BJ)": 85.4, "PBE0-D3(BJ)": 74.4, "r²SCAN-D4": 65.5}, {"member": "SiH2I2 + HCl → SiHClI2 + H2", "ωB97M-V": 157.6, "PW6B95-D3(BJ)": 146.9, "PBE0-D3(BJ)": 137.6, "r²SCAN-D4": 134.3}, {"member": "SiH2I2 + HI → SiHI3 + H2", "ωB97M-V": 163.0, "PW6B95-D3(BJ)": 145.8, "PBE0-D3(BJ)": 135.2, "r²SCAN-D4": 136.5}, {"member": "SiH2I2 + HN(CH3)2 → SiHI2N(CH3)2 + H2", "ωB97M-V": 111.4, "PW6B95-D3(BJ)": 111.1, "PBE0-D3(BJ)": 97.6, "r²SCAN-D4": 98.0}, {"member": "SiH2I2 + In(CH3)3 → SiHI2CH3 + InH(CH3)2", "note": "Its own record has doubts.", "ωB97M-V": 73.6, "PW6B95-D3(BJ)": 64.2, "PBE0-D3(BJ)": 61.0, "r²SCAN-D4": 63.7}, {"member": "SiH2I2 + N2H4 → SiHI2NHNH2 + H2", "ωB97M-V": 126.0, "PW6B95-D3(BJ)": 123.5, "PBE0-D3(BJ)": 109.4, "r²SCAN-D4": 106.8}, {"member": "SiH2I2 + PH3 → PH2SiHI2 + H2", "ωB97M-V": 229.6, "PW6B95-D3(BJ)": 210.4, "PBE0-D3(BJ)": 192.2, "r²SCAN-D4": 193.4}, {"member": "SiH2I2 + Si(CH3)3(N(CH3)2) → SiHI2N(CH3)2 + SiH(CH3)3", "ωB97M-V": 90.5, "PW6B95-D3(BJ)": 80.2, "PBE0-D3(BJ)": 77.9, "r²SCAN-D4": 86.3}, {"member": "SiH2I2 + Si2Cl6 → SiHI2SiCl3 + SiHCl3", "ωB97M-V": 267.2, "PW6B95-D3(BJ)": 241.3, "PBE0-D3(BJ)": 243.7, "r²SCAN-D4": 257.5}, {"member": "SiH2I2 + Si2H6 → SiH3SiHI2 + SiH4", "ωB97M-V": 242.3, "PW6B95-D3(BJ)": 217.0, "PBE0-D3(BJ)": 213.3, "r²SCAN-D4": 224.4}, {"member": "SiH2I2 + SiCl(CH3)3 → SiHClI2 + SiH(CH3)3", "ωB97M-V": 172.5, "PW6B95-D3(BJ)": 159.7, "PBE0-D3(BJ)": 158.5, "r²SCAN-D4": 166.5}, {"member": "SiH2I2 + SiCl4 → SiHClI2 + SiHCl3", "ωB97M-V": 180.4, "PW6B95-D3(BJ)": 162.3, "PBE0-D3(BJ)": 157.9, "r²SCAN-D4": 166.3}, {"member": "SiH2I2 + SiF4 → SiHFI2 + SiHF3", "ωB97M-V": 171.2, "PW6B95-D3(BJ)": 163.0, "PBE0-D3(BJ)": 163.9, "r²SCAN-D4": 162.1}, {"member": "SiH2I2 + SiH2Cl2 → SiHCl2SiHI2 + H2", "ωB97M-V": 267.2, "PW6B95-D3(BJ)": 248.6, "PBE0-D3(BJ)": 231.4, "r²SCAN-D4": 236.2}, {"member": "SiH2I2 + SiH2Cl2 → SiHClI2 + SiH3Cl", "ωB97M-V": 170.8, "PW6B95-D3(BJ)": 155.0, "PBE0-D3(BJ)": 152.0, "r²SCAN-D4": 159.5}, {"member": "SiH2I2 + SiH2I2 → SiHI3 + SiH3I", "ωB97M-V": 169.5, "PW6B95-D3(BJ)": 147.7, "PBE0-D3(BJ)": 145.0, "r²SCAN-D4": 154.9}, {"member": "SiH2I2 + SiH3N(CH3)2 → SiHI2N(CH3)2 + SiH4", "note": "Its own record has doubts.", "ωB97M-V": 70.0, "PW6B95-D3(BJ)": 62.5, "PBE0-D3(BJ)": 57.6, "r²SCAN-D4": 65.7}, {"member": "SiH2I2 + SiH4 → SiH3SiHI2 + H2", "ωB97M-V": 272.8, "PW6B95-D3(BJ)": 253.2, "PBE0-D3(BJ)": 238.0, "r²SCAN-D4": 242.2}, {"member": "SiH2I2 + SiHCl3 → SiHI2SiCl3 + H2", "ωB97M-V": 277.5, "PW6B95-D3(BJ)": 256.3, "PBE0-D3(BJ)": 240.5, "r²SCAN-D4": 246.3}, {"member": "SiH2I2 + SnCl4 → SiHClI2 + SnHCl3", "ωB97M-V": 125.5, "PW6B95-D3(BJ)": 109.2, "PBE0-D3(BJ)": 104.6, "r²SCAN-D4": 106.8}, {"member": "SiH2I2 + TiCl4 → SiHClI2 + TiHCl3", "note": "Its own record has doubts.", "ωB97M-V": 110.6, "PW6B95-D3(BJ)": 95.4, "PBE0-D3(BJ)": 91.9, "r²SCAN-D4": 101.1}, {"member": "SiH2I2 + Zn(C2H5)2 → SiHI2CH2CH3 + ZnH(C2H5)", "ωB97M-V": 113.5, "PW6B95-D3(BJ)": 101.0, "PBE0-D3(BJ)": 97.4, "r²SCAN-D4": 101.2}], "agreement": {"margin": 4.0, "all methods": {"on_each_member's_sign": {"agree": 40, "disagree": 0}, "on_each_pair's_order": {"agree": 705, "disagree": 16, "too_close_to_tell": 59}}, "PW6B95-D3(BJ) against ωB97M-V": {"on_each_member's_sign": {"agree": 40, "disagree": 0}, "on_each_pair's_order": {"agree": 726, "disagree": 1, "too_close_to_tell": 53}, "mean_difference": -11.7, "mean_absolute_difference_as_percent_of_the_mean_size": 8.7, "mean_absolute_difference_in_changes_between_members_as_percent_of_their_mean_size": 10.7}, "PBE0-D3(BJ) against ωB97M-V": {"on_each_member's_sign": {"agree": 40, "disagree": 0}, "on_each_pair's_order": {"agree": 725, "disagree": 3, "too_close_to_tell": 52}, "mean_difference": -18.9, "mean_absolute_difference_as_percent_of_the_mean_size": 14.1, "mean_absolute_difference_in_changes_between_members_as_percent_of_their_mean_size": 11.9}, "r²SCAN-D4 against ωB97M-V": {"on_each_member's_sign": {"agree": 40, "disagree": 0}, "on_each_pair's_order": {"agree": 721, "disagree": 5, "too_close_to_tell": 54}, "mean_difference": -15.6, "mean_absolute_difference_as_percent_of_the_mean_size": 11.6, "mean_absolute_difference_in_changes_between_members_as_percent_of_their_mean_size": 13.0}}}]}